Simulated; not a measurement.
{"film": "amorphous Ga₂O₃", "defect": "one H in an oxygen vacancy", "series": "Single H atoms in oxygen vacancies in amorphous Ga₂O₃, from site to site", "method": "Plane-wave PAW DFT in our DFT code, at the one k-point (¼, ¼, ¼) and at the film's own fixed lattice. r²SCAN found the structures, with the middle of a smooth cutoff at 330 eV in the searches and then at 540 eV. HSE06, DD-PBE0 and HISS are single points at those structures, at 510 eV. DD-PBE0 has 1/ε∞ = 0.307 of exact exchange, by the film's calculated ε∞, and HISS is a double range-separated hybrid. An even number of electrons was relaxed without spin, and then tested for a lower magnetic state in r²SCAN, but in the hybrids only at saddles with a narrow gap. \"HSE06, relaxed\" is no single point, but has each structure converged again in HSE06. At each charge DFT relaxed starting structures about the site, and for a full shell that stayed there a learned potential proposed more. The lowest form at the site was taken, which needn't be the lowest in the cell. Where hops were searched, it then settled, step by step, into any lower minimum that it reaches with its electrons kept, either over less than 0.2 eV or, if that minimum is no hop away, by a way no higher than its lowest hop. Values are for the settled form unless they say otherwise. Only forms with the H on metal were searched, and a hydroxyl beside trapped electrons may lie lower. Further electrons count as the defect's if a metal within 4.2 Å of the H has a good share of them, so their trap may be a new bond beside it. Some starts at −1 moved metals or an O by 1 to 3 Å to make room for one, and how fast such a form arises is unknown. The learned potential followed up only the first round of those starts, and only where that gave a new or lower form. A hop moves an O or H by over 1.5 Å to another site, or changes what an H is bonded to. It keeps any trapped electrons at every minimum and saddle on its way, and in r²SCAN has a barrier back of at least 0.15 eV. Its barrier is r²SCAN's highest saddle over the start, with no zero-point energy or correction for images. Where it has several, those within 0.1 eV of that one were tested too, and some lower ones, as where its prefactor is large. Its rate adds the waiting time over any of them that lengthens the wait by a quarter or more in some method. An untested one may still be the slowest. A rate is along that one way, and counts no time in any minimum but the start. A hop's end may fall further. A single hop may be undone, so these aren't the activation energies of diffusion. Climbing-image nudged elastic bands (NEBs) ran towards the likeliest neighbouring minima. A saddle was sought at each hump, and any that converged was relaxed down both sides, until saddles, or NEBs with no hump, joined the two ends, or a few rounds had run. The lowest hops found are given, with each sort of end in turn. Rates are from harmonic transition-state theory with quantum modes and no thermal expansion, times Skodje and Truhlar's tunnelling factor for a parabolic barrier. A prefactor is one saddle's rate divided by exp(−barrier/kT), so it includes the zero-point energy, which the barrier leaves out. Every method's rate has r²SCAN's prefactor, in which any other mode within 15 cm⁻¹ of zero counts as 15. The modes are the whole cell's, at the lower cutoff. Structures and charges are r²SCAN's. In, Ga and Zn count as bonded to O within 2.65, 2.35 and 2.5 Å, and to H within 2.45, 2.2 and 2.25. A bond to O is broken or made if it passes that by 0.15 Å on both sides. Coordinates are in Å from the O, the vacant site, the H or the middle of two H.", "film's_making": "The film is modelled by 8 cubic, periodic and stoichiometric cells of 180 atoms, with no surface and no hydrogen of their own. A learned potential cooled each from a melt, at 10 K/ps from 1,900 to 700 K, at no pressure. r²SCAN relaxed the cells to zero pressure, though a cube keeps a shear stress of about 1 GPa, and aged them: it put a vacancy (neutral, and +2) or a proton at each O, or a hydride beside each metal atom, relaxed, undid that and relaxed again, and kept any form that was over 0.04 eV lower with no O–O or metal–metal bond. A wider search can still find lower ones. A sputtered or ALD film isn't made so, and its structure may differ.", "known_errors": "At 34 sites r²SCAN's search was repeated with twice the effort and another seed. Of their 50 lowest barriers, 37 stayed within 0.05 eV. The rest moved by a median of 24%, and three several-fold, mostly as the defect began in another form. At the full cutoff and with opposite finite differences, 12 hops' r²SCAN prefactors moved by 0.08 of a decade (root mean square; 20%), but the harmonic approximation itself wasn't tested. Converged again in cells eight times as large, in r²SCAN at the lower cutoff, 61 barriers moved by 0.10 eV (root mean square; 12% of their mean), and most where the defect rearranges the film widely. Nine more had saddles whose filled level lay over r²SCAN's conduction edge or within 0.3 eV of it, and at least four of those ionised. Even with their electrons kept at the defect, the nine fell by 25% on average (17% in HSE06 at those structures), and two by over 75%. At the same structures, 31 r²SCAN barriers differed in VASP by 0.05 eV (root mean square; 6%). Against the RPA at the same structures, 36 barriers of defects with H were on average 12% lower in r²SCAN, and 7 to 8% in HSE06 and DD-PBE0, while HISS's scattered by 12%. For 24 of bare vacancies, the root mean square difference was 5% in HSE06 and DD-PBE0, 10% in r²SCAN and 14% in HISS.", "lab_check": "We found no measured barrier or rate that is known to be this defect's, so these values are unchecked. Models of films' anneals and transistors' drift that were built on like calculations have missed their tests against measurements.", "cell": {"atoms": "Ga72 O108", "side_Å": 12.95, "film's_density_g/cm³": 5.26}, "site": "cell 1, site 178 (Ga3), an O that was chosen at random, apart from its cell's others", "charges": [{"charge": "+1", "start": {"vacant_O_site_in_the_perfect_film": {"its_metals_(and_how_many_O_each_has)": "Ga at 1.85 Å (5 O), Ga at 1.85 Å (4 O), Ga at 1.92 Å (5 O)", "Bader_charge_e": -1.32, "electron's_potential_energy_over_the_mean_at_O_eV": 0.07}, "hydrogen_is": "H on metal", "hydrogen": [{"nearest_O_Å": 2.419, "its_metals": "Ga at 1.65 Å (4 O), Ga at 1.93 Å (4 O)", "Bader_charge_e": -0.46}]}, "search": "36 relaxations at neighbouring places, 24 NEBs and 27 saddles", "hops": [{"hop": "H moves among the metals", "saddles_on_the_way": 1, "H_moves_Å": [3.14], "film's_change": {"furthest_move": "O by 2.09 Å", "move_over_0.5_Å": "2 O", "bonds_broken": "3 Ga–O", "bonds_made": "1 Ga–O"}, "saddle": {"its_unstable_mode_moves_most": "O", "hydrogen": [{"nearest_O_Å": 2.475, "its_metals": "Ga at 1.59 Å (4 O)", "Bader_charge_e": -0.41}], "moving_O's_metals": "Ga at 1.77 Å (4 O), Ga at 1.89 Å (4 O)", "atoms_within_3.5_Å_of_the_moving_O_xyz": "O 0.00 0.00 0.00; Ga -0.82 -1.11 -1.11; Ga -1.24 0.61 1.28; H -2.44 -0.23 0.66; O -0.80 2.48 0.86; O 0.60 1.75 -2.22; Ga -0.52 2.70 -0.97; O 0.30 -2.56 -1.60; O -0.41 0.50 3.04; O -1.37 -0.51 -2.84; O -1.95 -2.49 -0.51; O 3.24 -0.25 0.77; Ga 2.38 -1.78 1.60; O 2.69 -0.81 -1.96", "imaginary_wavenumber_cm⁻¹": 129}, "end": {"hydrogen_is": "H on metal", "hydrogen": [{"nearest_O_Å": 2.749, "its_metals": "Ga at 1.59 Å (5 O)", "Bader_charge_e": -0.44}]}, "end_over_the_start_eV": {"r²SCAN": -0.08, "HSE06": -0.16, "DD-PBE0": -0.26, "HISS": -0.44, "HSE06, relaxed": -0.16}, "barrier_eV": {"r²SCAN": 1.23, "HSE06": 1.2, "DD-PBE0": 1.16, "HISS": 1.12, "HSE06, relaxed": 1.2}, "barrier's_range_across_methods": {"eV": 0.11, "percent_of_their_mean": 9}, "zero-point_change_eV": 0.02, "rates": {"100 °C": {"prefactor_THz": 3.0, "log10_of_the_rate_per_second": {"r²SCAN": -4.1, "HSE06": -3.7, "DD-PBE0": -3.3, "HISS": -2.7, "HSE06, relaxed": -3.7}, "range_in_decades": 1.4, "H's_rate_over_D's": 1.1}, "250 °C": {"prefactor_THz": 3.6, "log10_of_the_rate_per_second": {"r²SCAN": 0.7, "HSE06": 1.0, "DD-PBE0": 1.3, "HISS": 1.7, "HSE06, relaxed": 1.0}, "range_in_decades": 1.0, "H's_rate_over_D's": 1.1}, "400 °C": {"prefactor_THz": 4.0, "log10_of_the_rate_per_second": {"r²SCAN": 3.4, "HSE06": 3.6, "DD-PBE0": 3.9, "HISS": 4.2, "HSE06, relaxed": 3.6}, "range_in_decades": 0.8, "H's_rate_over_D's": 1.1}}}, {"hop": "from H on metal to a hydroxyl", "saddles_on_the_way": 1, "H_moves_Å": [1.07], "film's_change": {"furthest_move": "O by 1.01 Å", "move_over_0.5_Å": "3 O", "bonds_broken": "3 Ga–O", "bonds_made": "2 Ga–O"}, "saddle": {"its_unstable_mode_moves_most": "H", "hydrogen": [{"nearest_O_Å": 1.335, "next_O_Å": 2.65, "between_those_O_Å": 3.09, "nearest_O's_metals": "Ga at 1.83 Å (4 O), Ga at 1.88 Å (5 O)", "its_metals": "Ga at 1.84 Å (3 O)", "Bader_charge_e": 0.14}], "atoms_within_3.5_Å_of_the_moving_H_xyz": "H 0.00 0.00 0.00; O -0.42 1.20 -0.42; Ga 0.79 -1.66 0.14; Ga 1.22 2.10 -0.25; Ga 1.01 -0.01 2.26; O 0.00 -1.15 -2.39; Ga -2.21 1.24 -0.80; O 1.21 1.76 1.66; O 2.34 0.90 -1.26; Ga 1.54 -0.13 -2.59; O 2.01 -1.47 1.71; O -0.78 0.41 2.97; O -2.92 0.68 0.83; O -2.71 -0.27 -1.73; O -0.19 -3.21 0.55", "imaginary_wavenumber_cm⁻¹": 1165}, "end": {"hydrogen_is": "a hydroxyl", "hydrogen": [{"nearest_O_Å": 0.998, "next_O_Å": 2.63, "between_those_O_Å": 2.72, "nearest_O's_metals": "Ga at 1.89 Å (4 O), Ga at 1.96 Å (5 O)", "Bader_charge_e": 0.54}], "trapped_electrons": {"of_the_highest_filled_level": "Ga with 3 O has 27% (and gains 0.90 e), Ga with 4 O has 10% (and gains 0.30 e)", "closest_of_those_metals": "Ga–Ga at 2.51 Å, against 2.89 in the perfect film"}}, "end_over_the_start_eV": {"r²SCAN": 1.01, "HSE06": 0.99, "DD-PBE0": 1.05, "HISS": 1.17, "HSE06, relaxed": 0.99}, "barrier_eV": {"r²SCAN": 1.36, "HSE06": 1.41, "DD-PBE0": 1.5, "HISS": 1.63, "HSE06, relaxed": 1.42}, "barrier's_range_across_methods": {"eV": 0.27, "percent_of_their_mean": 19}, "zero-point_change_eV": -0.09, "rates": {"100 °C": {"prefactor_THz": 350.0, "log10_of_the_rate_per_second": {"r²SCAN": -3.8, "HSE06": -4.5, "DD-PBE0": -5.7, "HISS": -7.5, "HSE06, relaxed": -4.6}, "range_in_decades": 3.7, "H's_rate_over_D's": 3.4}, "250 °C": {"prefactor_THz": 130.0, "log10_of_the_rate_per_second": {"r²SCAN": 1.0, "HSE06": 0.5, "DD-PBE0": -0.3, "HISS": -1.6, "HSE06, relaxed": 0.5}, "range_in_decades": 2.6, "H's_rate_over_D's": 2.1}, "400 °C": {"prefactor_THz": 82.0, "log10_of_the_rate_per_second": {"r²SCAN": 3.7, "HSE06": 3.3, "DD-PBE0": 2.7, "HISS": 1.7, "HSE06, relaxed": 3.3}, "range_in_decades": 2.1, "H's_rate_over_D's": 1.8}}}, {"hop": "from H on metal to a hydroxyl", "saddles_on_the_way": 1, "H_moves_Å": [2.09], "film's_change": {"furthest_move": "O by 0.64 Å", "move_over_0.5_Å": "1 O", "bonds_broken": "2 Ga–O", "bonds_made": "1 Ga–O"}, "saddle": {"its_unstable_mode_moves_most": "H", "hydrogen": [{"nearest_O_Å": 1.317, "next_O_Å": 2.87, "between_those_O_Å": 3.47, "nearest_O's_metals": "Ga at 1.90 Å (4 O), Ga at 1.92 Å (5 O), Ga at 2.23 Å (5 O)", "its_metals": "Ga at 1.70 Å (3 O)", "Bader_charge_e": 0.14}], "atoms_within_3.5_Å_of_the_moving_H_xyz": "H 0.00 0.00 0.00; O -0.14 0.06 -1.31; Ga 0.77 -0.78 1.29; Ga 1.50 0.97 -1.55; Ga 0.35 -1.39 -2.47; O 1.86 -2.14 0.49; O 2.17 1.93 -0.12; O -0.28 -2.27 1.83; O -2.78 0.77 -0.54; Ga -2.19 0.06 -2.19; O 2.42 -0.57 -2.07; Ga -2.41 2.34 0.38; O -0.84 3.21 0.77; O 1.87 -0.46 2.83; Ga 1.03 3.15 0.87", "imaginary_wavenumber_cm⁻¹": 1051}, "end": {"hydrogen_is": "a hydroxyl", "hydrogen": [{"nearest_O_Å": 0.988, "next_O_Å": 2.65, "between_those_O_Å": 2.84, "nearest_O's_metals": "Ga at 1.93 Å (4 O), Ga at 1.96 Å (5 O)", "Bader_charge_e": 0.54}], "trapped_electrons": {"of_the_highest_filled_level": "Ga with 3 O has 31% (and gains 0.99 e), Ga with 4 O has 10% (and gains 0.25 e)", "closest_of_those_metals": "Ga–Ga at 2.51 Å, against 2.89 in the perfect film"}}, "end_over_the_start_eV": {"r²SCAN": 1.06, "HSE06": 1.06, "DD-PBE0": 1.1, "HISS": 1.19, "HSE06, relaxed": 1.06}, "barrier_eV": {"r²SCAN": 1.38, "HSE06": 1.45, "DD-PBE0": 1.51, "HISS": 1.61, "HSE06, relaxed": 1.45}, "barrier's_range_across_methods": {"eV": 0.23, "percent_of_their_mean": 16}, "zero-point_change_eV": -0.06, "rates": {"100 °C": {"prefactor_THz": 86.0, "log10_of_the_rate_per_second": {"r²SCAN": -4.7, "HSE06": -5.6, "DD-PBE0": -6.4, "HISS": -7.8, "HSE06, relaxed": -5.6}, "range_in_decades": 3.1, "H's_rate_over_D's": 2.8}, "250 °C": {"prefactor_THz": 40.0, "log10_of_the_rate_per_second": {"r²SCAN": 0.3, "HSE06": -0.3, "DD-PBE0": -0.9, "HISS": -1.9, "HSE06, relaxed": -0.4}, "range_in_decades": 2.2, "H's_rate_over_D's": 2.0}, "400 °C": {"prefactor_THz": 29.0, "log10_of_the_rate_per_second": {"r²SCAN": 3.2, "HSE06": 2.6, "DD-PBE0": 2.2, "HISS": 1.4, "HSE06, relaxed": 2.6}, "range_in_decades": 1.7, "H's_rate_over_D's": 1.7}}}]}], "note_on_the_runs": "A run of rough relaxations has up to four, with the time of all and the steps of the longest.", "run_times": ["rough r²SCAN relaxations of a search, in our DFT code, 9 runs (180 atoms): 333 to 711 s each on 8 vCPUs (AMD EPYC, Intel Xeon).", "rough r²SCAN bands, with their saddles and descents, in our DFT code, 24 runs (180 atoms): 111 to 1,672 s each on 8 vCPUs (AMD EPYC).", "r²SCAN saddle search and single point, in our DFT code, 3 runs (180 atoms): 359 to 380 s each on 8 vCPUs (AMD EPYC).", "single points in HSE06, DD-PBE0, HISS, with the search for lower states, in our DFT code, 6 runs (180 atoms): 37 to 57 s each on one H200.", "HSE06 saddle search and single point, in our DFT code, 3 runs (180 atoms): 24 to 29 s each on one H200.", "r²SCAN relaxation and single point, in our DFT code, 3 runs (180 atoms): 242 to 279 s each on 8 vCPUs (AMD EPYC).", "HSE06 relaxation and single point, in our DFT code, 3 runs (180 atoms): 23 to 25 s each on one H200.", "the whole cell's rough r²SCAN force constants, by finite differences, in our DFT code, 4 runs (180 atoms): 196 to 237 s each on one H200."]}